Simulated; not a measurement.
{"property": "local vibrational modes of a defect", "host": "hafnon, HfSiO₄", "formula": "HfSiO4", "defect": "an interstitial H paired with an interstitial H", "symbol": "H_i–H_i", "charge": "-2", "space_group_of_the_host": "I4_1/amd", "series": ["Local modes of an interstitial H paired with another defect, in hafnon, HfSiO₄", "Local modes of H_i–H_i in hafnon, HfSiO₄, by charge", "Local modes of H_i–H_i(-2) across hosts"], "method": "Every value is calculated by DFT, and not measured, in the plane-wave PAW program VASP 6.6.1, and is in the meta-GGA r²SCAN unless it's under another method's name. The cell has 96 sites, on the lattice of r²SCAN in our DFT code, with one mean-value k-point, a cutoff of 500 eV and the PAW files H_GW, Hf_sv_GW, O_GW_new and Si. Its charge has a uniform background, and its forces no correction for that. Each run began with a rough one in PBEsol, from neutral atoms, whose mismatch in charge can set off a BRMIX warning there. The form and spin that it starts from were the lowest at this charge in HSE06, in a search of many sites, shapes and spins in our DFT code, on an earlier build, in which this charge is stable for some Fermi levels. That leaves out states whose carrier spreads into the host's bands. Such a search misses a lower form in about 4% of cases. r²SCAN relaxed that start, and moved each light atom (H#2 and H#1) by ±0.02 Å along three axes. The other force constants began as the perfect supercell's in r²SCAN, with guessed springs for new bonds. Those that a local mode needs were then calculated, by further moves along it, until at least 95% of it lay along calculated moves. That analysis is by our own code. To compare methods, the screened hybrid HSE06 and the GGAs PBEsol and RPBE were each set to relax the defect in that cell, and to move it there along the highest of those modes, up to three (only the highest of a degenerate set), allowing for a small change in their shape. As a check, r²SCAN did the same in a larger cell, of 180 sites. All keep that one lattice. Each method's own would change its values. There is no dispersion term, spin–orbit coupling, temperature or zero-point expansion of the lattice.", "lab_check": "For modes of H, r²SCAN passed a check against 43 measured lines, mostly stretches, in Si, Ge, III–V and II–VI compounds and oxides. Taking the anharmonic fundamental where one is given, it was 3.3% off on average and 12% at worst, and its changes between defects in one host were 15% off, with the right sign in all 61 that were over 3%. Ten of those stretches have only a harmonic value, which was 5% too high on average. With the same anharmonic shifts, HSE06 was about 4% off (mostly too high), PBEsol 6% (mostly too low) and RPBE 3%. Over both H and heavier atoms, 45 isotope shifts were 4.6% off. Most of the measured lines were read in abstracts, reviews and tables, and no mode in a gap of the host's bands was among them.", "known_error": "In 95 defects in oxides, nitrides and other crystals with wide gaps, a cell of about twice this size changed local modes by 0.5% on average and 2.6% at most, but for one that relaxed otherwise. A 2×2×2 k-mesh changed those of about 120 defects by 0.2% on average and 3% at most. Harder PAW files at 950 eV changed 115 defects' modes by 0.5% on average and 7% at most. Moving every atom changed three defects' by at most 0.2%. A mode near a band's edge can count as local in one cell and not in another, and one can be missed if it's weakly localised, above all in a gap, or if it lies mostly on a displaced neighbour. Under 1,000 cm⁻¹ HSE06's values, which come from its forces, are now and then rough. ", "definitions": "A local mode here lies outside the perfect crystal's phonon bands (over 1% above their top, or in a gap and 2.5% clear of them), and has at least 30% of its kinetic energy on the light atoms and their neighbours. The defect's other atoms may have modes of their own, which are given apart, and only where they were calculated and lie over 2% above the bands. The point group is that of the atoms within about 3 Å of the defect, to 0.05 Å. Modes that it makes degenerate are given as one, at their mean, since the cell's shape and its k-points can split them, and can lower the point group too. Wavenumbers are harmonic unless they're called anharmonic, and are for each element's commonest isotope. Whether a mode shows in infrared absorption or Raman scattering isn't calculated. A light atom's force constants and own wavenumbers are with every other atom held, along its three principal axes, and aren't lines of a spectrum. Its quartiles are those of the wavenumbers among which its kinetic energy along that axis is shared once all atoms move. Inside the host's bands these are rough, since they rest mostly on the perfect crystal's force constants, and are no sharp lines. A small v is a vacancy.", "structure_in_r²SCAN": {"shape": "One H lies between the sites, with 2 Si at 1.56 to 1.71 Å. One H lies between the sites, with 2 Si at 1.56 to 1.71 Å. Those two atoms are 2.18 Å apart.", "point_group": "C2", "atoms_Å": {"H#1": "0.000 0.000 0.000", "H#2": "-1.209 1.209 1.360", "Si#3": "0.187 1.395 0.680", "Si#4": "-2.705 1.564 2.110", "Si#5": "0.356 -1.498 -0.750"}, "largest_force_left_eV/Å": 0.009}, "electrons_in_r²SCAN": {"net_spin_μB": 0, "least_gap_within_one_spin_at_the_k_point_eV": 4.23, "energies_of_other_net_spins_above_it_unrelaxed_eV": {"2 μB": 4.51}}, "top_of_the_host's_phonon_bands_in_r²SCAN": "1117 cm⁻¹, from the force constants of a perfect cell of 180 sites. Those lack the long-range field of the longest longitudinal optical waves, which may lie higher, or in a gap. Without that field a gap among the optical bands can also close, and a mode in it then isn't listed.", "local_modes": [{"r²SCAN_wavenumber_cm⁻¹": 2135, "degeneracy": 1, "lies": "91% above the host's phonon bands", "motion": "It's shared by H#1 and H#2.", "shares_of_its_kinetic_energy": {"H#1": 0.49, "H#2": 0.48}, "moves_for_a_longest_of_1": {"H#1": "-0.05 -0.89 -0.44", "H#2": "-0.88 -0.05 0.44"}, "changes_of_bonds_with_those_moves": {"H#2–Si#3": 1.0, "H#2–Si#4": -0.96, "H#1–Si#3": 1.01, "H#1–Si#5": -0.97}, "direction_of_H#1's_move": "64° from the c axis", "isotopes_in_r²SCAN": [{"change": "D in place of H at H#2 and H#1", "wavenumber_cm⁻¹": 1530, "shift_cm⁻¹": -604.9, "ratio_of_H's_to_D's": 1.395}], "by_method_cm⁻¹": {"r²SCAN": 2135, "HSE06": 2150, "PBEsol": 2090, "RPBE": 2105, "r²SCAN in the larger cell": 2129}, "methods'_range_as_%_of_their_mean": 2.8}, {"r²SCAN_wavenumber_cm⁻¹": 2023, "degeneracy": 1, "lies": "81% above the host's phonon bands", "motion": "It's shared by H#1 and H#2.", "shares_of_its_kinetic_energy": {"H#2": 0.49, "H#1": 0.48}, "moves_for_a_longest_of_1": {"H#1": "0.14 0.89 0.40", "H#2": "-0.90 -0.14 0.40"}, "changes_of_bonds_with_those_moves": {"H#2–Si#3": 1.01, "H#2–Si#4": -0.93, "H#1–Si#3": -1.0, "H#1–Si#5": 0.92}, "direction_of_H#2's_move": "66° from the c axis", "isotopes_in_r²SCAN": [{"change": "D in place of H at H#2 and H#1", "wavenumber_cm⁻¹": 1456, "shift_cm⁻¹": -567.3, "ratio_of_H's_to_D's": 1.39}], "by_method_cm⁻¹": {"r²SCAN": 2023, "HSE06": 2032, "PBEsol": 1985, "RPBE": 1993, "r²SCAN in the larger cell": 2017}, "methods'_range_as_%_of_their_mean": 2.3}, {"r²SCAN_wavenumber_cm⁻¹": 1386, "degeneracy": 1, "lies": "24% above the host's phonon bands", "motion": "It's shared by H#1 and H#2.", "shares_of_its_kinetic_energy": {"H#1": 0.51, "H#2": 0.45}, "moves_for_a_longest_of_1": {"H#1": "-0.06 -0.44 0.90", "H#2": "-0.41 -0.07 -0.84"}, "direction_of_H#1's_move": "26° from the c axis", "isotopes_in_r²SCAN": [{"change": "D in place of H at H#2 and H#1", "no_value": "It then mixes with other modes, or no longer counts as local."}], "by_method_cm⁻¹": {"r²SCAN": 1386, "HSE06": 1373, "PBEsol": 1296, "RPBE": 1333, "r²SCAN in the larger cell": 1382}, "methods'_range_as_%_of_their_mean": 6.7}, {"r²SCAN_wavenumber_cm⁻¹": 1385, "degeneracy": 1, "lies": "24% above the host's phonon bands", "motion": "It's shared by H#1 and H#2.", "shares_of_its_kinetic_energy": {"H#2": 0.51, "H#1": 0.44}, "moves_for_a_longest_of_1": {"H#1": "-0.09 0.39 -0.84", "H#2": "-0.42 0.08 -0.90"}, "direction_of_H#2's_move": "25° from the c axis", "isotopes_in_r²SCAN": [{"change": "D in place of H at H#2 and H#1", "no_value": "It then mixes with other modes, or no longer counts as local."}]}], "light_atoms_in_r²SCAN": [{"atom": "H#2", "neighbours_Å": {"Si#3": 1.564, "Si#4": 1.711}, "angle_between_them_°": 161, "principal_axes": [{"axis": "-0.90 -0.09 0.42", "force_constant_eV/Å²": 15.6, "own_wavenumber_cm⁻¹": 2050, "quartiles_cm⁻¹": [2020, 2020, 2130]}, {"axis": "-0.43 0.02 -0.90", "force_constant_eV/Å²": 6.83, "own_wavenumber_cm⁻¹": 1358, "quartiles_cm⁻¹": [1380, 1380, 1390]}, {"axis": "-0.08 1.00 0.06", "force_constant_eV/Å²": 3.83, "own_wavenumber_cm⁻¹": 1016, "quartiles_cm⁻¹": [1010, 1020, 1110]}], "harmonic_zero_point_energy_saved_by_D_meV": 79}, {"atom": "H#1", "neighbours_Å": {"Si#3": 1.563, "Si#5": 1.713}, "angle_between_them_°": 161, "principal_axes": [{"axis": "-0.09 -0.90 -0.42", "force_constant_eV/Å²": 15.6, "own_wavenumber_cm⁻¹": 2052, "quartiles_cm⁻¹": [2020, 2020, 2130]}, {"axis": "0.02 -0.43 0.90", "force_constant_eV/Å²": 6.83, "own_wavenumber_cm⁻¹": 1358, "quartiles_cm⁻¹": [1380, 1390, 1390]}, {"axis": "1.00 -0.08 -0.06", "force_constant_eV/Å²": 3.82, "own_wavenumber_cm⁻¹": 1015, "quartiles_cm⁻¹": [1000, 1020, 1110]}], "harmonic_zero_point_energy_saved_by_D_meV": 79}], "bonds_by_method_Å": {"H#2–Si#3": {"r²SCAN": 1.564, "HSE06": 1.56, "PBEsol": 1.585, "RPBE": 1.572, "r²SCAN in the larger cell": 1.567}, "H#1–Si#3": {"r²SCAN": 1.563, "HSE06": 1.56, "PBEsol": 1.585, "RPBE": 1.572, "r²SCAN in the larger cell": 1.566}}, "host_crystal": {"primitive_cell_Å": ["3.2906 3.2906 2.9854", "-3.2906 -3.2906 2.9854", "3.2906 -3.2906 -2.9854"], "supercell_matrices": {"96 sites": [[-2, 0, 0], [0, 0, -2], [-2, -2, -2]]}}, "run_times": ["r²SCAN relaxation, force constants and local modes, in VASP, in the small cell (98 atoms): 7,678 s on 16 vCPUs (AMD EPYC).", "HSE06 relaxation and displacements, in VASP, in the small cell (98 atoms): 4,966 s on 32 vCPUs (Intel Xeon).", "PBEsol relaxation and displacements, in VASP, in the small cell (98 atoms): 768 s on 16 vCPUs (AMD EPYC).", "RPBE relaxation and displacements, in VASP, in the small cell (98 atoms): 1,143 s on 16 vCPUs (AMD EPYC).", "r²SCAN relaxation and displacements, in VASP, in the main cell (182 atoms): 5,402 s on 32 vCPUs (Intel Xeon).", "r²SCAN single point at another spin, in VASP, in the small cell (98 atoms): 246 s on 16 vCPUs (AMD EPYC)."]}